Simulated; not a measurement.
{"formula": "LuY3S4", "space_group": "C2/m", "property": "Bader charges", "method": {"name": "r²SCAN, with Bader's analysis of the density", "program": "our DFT code", "known_error": "In our tests on over 100 crystals, our DFT code's and VASP's mean charges of an element differed by 0.01 e in the median, and by about 0.3 e at most, in perchlorates, where our DFT code's match a calculation with all the electrons."}, "notes": ["A Bader charge is not an oxidation state: in a salt it's usually smaller, and in an alloy it also counts how the atoms share the space.", "Our own script averages the atoms' charges, and gives any maximum of the density on a bond between two like atoms of a non-metal or metalloid to those atoms.", "Electrons between the atoms, as in an electride, count as an atom's unless the density has a maximum there."], "values": {"mean_charges_e": {"Lu": 1.76, "Y": 1.7, "S": -1.72}, "mean_basin_volumes_Å3": {"Lu": 14.3, "Y": 15.3, "S": 26.3}}, "structure": {"cell": {"a": 12.872, "b": 3.875, "c": 6.722, "beta": 100}, "sites": [["Lu", "2a", 0, 0, 0], ["Y", "2d", 0, 0.5, 0.5], ["Y", "4i", 0.2472, 0, 0.7459], ["S", "4i", 0.1232, 0, 0.367], ["S", "4i", 0.3783, 0, 0.1189]], "relaxed_in": "r²SCAN", "starting_structure": "a guess, made by putting other elements into another crystal's structure, and relaxing or resizing it with learned potentials"}, "ground_state": {"method": "r²SCAN", "program": "our DFT code", "energy_above_hull_meV_per_atom": 2, "magnetic_order": "none"}, "run_times": {"this_property": ["Our DFT code, r²SCAN single point with Bader charges (8 atoms, 588 k-points): 17 s on 16 vCPUs (Intel Xeon)."]}}